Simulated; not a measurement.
{"property": "nucleation of a metal on a surface: a small cluster, flat against heaped", "metal": "Co", "atoms": 2, "substrate": "α-cristobalite SiO₂(101) with 4.9 single silanols per nm²", "series": ["Co clusters on α-cristobalite SiO₂(101) with 4.9 single silanols per nm², by the number of atoms", "Clusters of 2 atoms on α-cristobalite SiO₂(101) with 4.9 single silanols per nm², by the metal", "Clusters of 2 Co atoms, by the substrate"], "slab": "The slab was cut from the bulk crystal, with two sheets of tetrahedra. Its lowest layers are held at the bulk's places, and their cut bonds are capped with H. Its top was annealed with the learned potential PET-MAD-S 1.6, and r²SCAN+rVV10 then chose among several forms. Its cell has 112 atoms.", "method": "Plane-wave PAW DFT, with a dipole correction, a 2×2 k-mesh and 0.03 eV of Gaussian smearing, from which the energies are extrapolated to none. r²SCAN+rVV10 (cutoff 570 eV) chose the structures. PBEsol (510 eV) and rev-vdW-DF2 (510 eV) relaxed those again wherever they give a value, with no wider search. All are on r²SCAN+rVV10's lattice. HSE06+D3(BJ) (510 eV) gives single points on r²SCAN+rVV10's structures. In the DFT code each final energy had a search for lower electronic states with collinear spins, which doesn't try every magnetic order. There is no spin–orbit, zero-point or thermal term, and no vibrations were calculated. The free atom is in each method's lowest state, which needn't be the real atom's.", "search": "The learned potentials PET-MAD-S v1.6.0 and PET-OMat-S v1.0.0 (with D3) and a third one relaxed 350 random, grown and altered starts, and any that split or came within 4.3 Å of its periodic image was dropped. r²SCAN+rVV10 at 450 eV on a 1×1 k-mesh shifted off Γ began to relax 16 of their low structures, and went on with 8, of which 4 had the full settings. A potential also chose some of the relaxations' steps, but every structure here ends on DFT's own forces (at most 0.06 eV/Å, or 0.08 in the other relaxed methods).", "definitions": "A cluster is heaped if an atom sits on top of others, or stands over 1.2 Å above one and clearly further from the slab, so an upright one counts. Any other is called flat, and can be tilted, puckered or even three-dimensional. Either may be a saddle. One under which a bond of the slab has parted counts apart, as reacted. Reactions, alloying and defects weren't searched for. But for their difference, the energies are of the lower of flat and heaped, and a positive binding is a gain.", "known_errors": "This method missed our own marks against measurements. In r²SCAN+rVV10, dimers' binding on metals had a median error of 47% (0.09 eV; always guessing the measured median gives 34%), too strong in 6 of 14, with the right sign in 10 of 11 changes over 0.1 eV. Lone atoms' binding, nearly all on metals, had a median error of 26% (0.53 eV; always guessing the measured median gives 15%), too strong in 21 of 26, with the right sign in 48 of 62 changes over 0.1 eV. Whether the flat cluster of six is the lower gave the observed wetting in 50 of 59 pairs, and wrongly said 'wets' in 9 and 'does not wet' in 0, while guessing that metals alone are wetted gets 50. No nitride, silica or passivated face was among these. A search of twice the effort from another seed, on 25 random pairs of this sort, ended over 0.1 eV lower for 8 of 129 structures and as much higher for 1 (by at most 1.2 eV, or 11% of that one's binding against free atoms). It found 6 forms that the first hadn't, and missed 3. With a denser mesh (and a metal one layer thicker) or a wider sheet, the binding per atom of 12 clusters of four against free atoms moved by at most 0.09 eV (2%). Heaped less flat moved by at most 0.11 eV (10% of its mean size), but for one case whose new search missed the lowest heap, by 2.0 eV.", "doubts": ["Some of these results are doubtful; see the notes after them."], "energies_eV": {"heaped less flat, for the whole cluster (positive if flat is lower)": {"r²SCAN+rVV10": -0.13, "PBEsol": -0.24, "rev-vdW-DF2": -0.23, "HSE06+D3(BJ)": -0.14}, "binding per atom, against lone adatoms": {"r²SCAN+rVV10": 0.87, "PBEsol": 1.45, "rev-vdW-DF2": 1.25, "HSE06+D3(BJ)": 0.61}, "binding of the last atom, against a lone adatom": {"r²SCAN+rVV10": 1.75, "PBEsol": 2.9, "rev-vdW-DF2": 2.51, "HSE06+D3(BJ)": 1.22}, "energy per atom over the bulk metal": {"r²SCAN+rVV10": 3.18, "PBEsol": 3.56, "rev-vdW-DF2": 3.27}, "binding per atom, against free atoms": {"r²SCAN+rVV10": 1.71, "PBEsol": 2.26, "rev-vdW-DF2": 1.9, "HSE06+D3(BJ)": 1.2}}, "agreement_on_the_sign": {"heaped less flat, for the whole cluster (positive if flat is lower)": "all 4 methods agree", "binding per atom, against lone adatoms": "all 4 methods agree"}, "structures_in_r²SCAN+rVV10": {"surface_cell_ang": [[12.86, 0.0], [-2.05, 12.69]], "flat": {"shape": "a line", "raised_atoms": 0, "distances_between_neighbours_ang": [2.17], "each_atom's_nearest_in_the_slab_ang": ["O 2.03, H 2.29", "O 2.11, H 2.29"], "heights_over_the_clean_slab's_highest_atom_but_H_ang": [0.93, 1.16], "largest_move_of_a_slab_atom_but_H_ang": 0.51, "bader_charge_e": 0.16, "atoms'_Hirshfeld_moments_muB": [2.0, 2.0], "moment_of_the_cell_muB": 4.0, "highest_filled_and_lowest_empty_level_on_the_mesh_from_the_vacuum_eV": [-3.24, -1.74], "binding_within_the_cluster_lifted_off_and_frozen_eV": 2.01, "binding_of_that_frozen_cluster_to_the_slab_eV": 1.29, "distance_to_its_periodic_image_ang": 11.2, "atoms_from_its_middle_ang": ["Co 0.86 -0.66 -0.11", "Co -0.86 0.66 0.11"], "nearest_slab_atoms_ang": ["O 2.19 -1.69 -1.26", "O -1.97 1.71 -1.34", "H 1.14 1.58 -0.53", "H 3.14 -1.57 -1.06", "H -1.99 2.68 -1.26", "O 1.86 2.20 -0.84", "Si 1.81 -2.12 -2.81", "Si -2.03 1.07 -2.87", "O -1.15 -0.27 -2.97"]}, "heaped": {"shape": "a line", "raised_atoms": 1, "distances_between_neighbours_ang": [2.17], "each_atom's_nearest_in_the_slab_ang": ["O 2.04, O 2.25, H 2.29", "H 2.15"], "heights_over_the_clean_slab's_highest_atom_but_H_ang": [0.7, 2.13], "largest_move_of_a_slab_atom_but_H_ang": 0.26, "bader_charge_e": 0.18, "atoms'_Hirshfeld_moments_muB": [1.9, 2.1], "moment_of_the_cell_muB": 4.0, "highest_filled_and_lowest_empty_level_on_the_mesh_from_the_vacuum_eV": [-3.6, -1.98], "binding_within_the_cluster_lifted_off_and_frozen_eV": 2.01, "binding_of_that_frozen_cluster_to_the_slab_eV": 1.41, "distance_to_its_periodic_image_ang": 11.4, "atoms_from_its_middle_ang": ["Co 0.77 -0.27 -0.71", "Co -0.77 0.27 0.71"], "nearest_slab_atoms_ang": ["O 1.89 -1.67 -1.69", "H -1.58 1.23 -1.04", "O 1.52 1.74 -1.38", "H 0.87 2.02 -0.70", "H 2.83 -1.64 -1.46", "O -2.08 1.68 -1.79", "Si 1.56 -2.31 -3.19", "O -1.37 -0.48 -3.26"]}}, "states_in_HSE06+D3(BJ)": {"flat": {"moment_of_the_cell_muB": 4.0, "highest_filled_and_lowest_empty_level_on_the_mesh_from_the_vacuum_eV": [-3.88, -1.54]}, "heaped": {"moment_of_the_cell_muB": 4.0, "highest_filled_and_lowest_empty_level_on_the_mesh_from_the_vacuum_eV": [-4.34, -1.61]}, "clean slab": {"band_edges_from_the_vacuum_on_a_2x2_mesh_through_Gamma_eV": [-9.17, -1.4]}, "D3's_part_of_heaped_less_flat_which_can_jump_with_coordination_eV": 0.03}, "lone_adatom": {"binding_against_the_free_atom_eV": {"r²SCAN+rVV10": 0.84, "PBEsol": 0.81, "rev-vdW-DF2": 0.65, "HSE06+D3(BJ)": 0.59}, "in_r²SCAN+rVV10": {"each_atom's_nearest_in_the_slab_ang": ["O 2.04"], "heights_over_the_clean_slab's_highest_atom_but_H_ang": [0.94], "largest_move_of_a_slab_atom_but_H_ang": 0.46, "bader_charge_e": 0.12, "atoms'_Hirshfeld_moments_muB": [2.8], "moment_of_the_cell_muB": 3.0, "highest_filled_and_lowest_empty_level_on_the_mesh_from_the_vacuum_eV": [-4.69, -2.92]}}, "free_atom's_unpaired_electrons": {"r²SCAN+rVV10": 3.0, "PBEsol": 3.0, "rev-vdW-DF2": 3.0, "HSE06+D3(BJ)": 3.0}, "bulk_metal_cohesive_energy_eV": {"r²SCAN+rVV10": 4.89, "PBEsol": 5.82, "rev-vdW-DF2": 5.17}, "fcc_Co_over_the_hcp_that_is_the_reference_eV": {"r²SCAN+rVV10": -0.04, "PBEsol": 0.02, "rev-vdW-DF2": 0.02}, "clean_slab_in_r²SCAN+rVV10": {"band_edges_from_the_vacuum_on_a_2x2_mesh_through_Gamma_eV": [-8.31, -1.59]}, "notes_on_the_results": {"doubts": ["Under the flat cluster, a slab atom over 4.5 Å away moved by 1.4 Å, so its energy may include a change of the surface itself.", "The program questioned the state or energy of the lone adatom in HSE06+D3(BJ) (dispersion_reference_change)."]}, "run_times": ["relaxations with a learned potential, and not DFT, 6 runs (113 to 114 atoms): 1 to 21 s each on one shared H100.", "search for a cluster's structures on the learned potential PET-MAD-S v1.6.0, 2 runs (113 to 114 atoms): 386 to 782 s each on 8 vCPUs (AMD EPYC).", "search for a cluster's structures on the learned potential PET-OMat-S v1.0.0, 2 runs (113 to 114 atoms): 502 to 1,162 s each on 8 vCPUs (AMD EPYC, Intel Xeon).", "r²SCAN+rVV10 points of a first look at a cluster, in the DFT code, 17 runs (113 to 114 atoms): 171 to 924 s each on 8 vCPUs (AMD EPYC).", "r²SCAN+rVV10 points of a first look at a cluster (first steps chosen on PET-MAD-S v1.6.0, corrected to them), in the DFT code, 4 runs (113 to 114 atoms): 150 to 260 s each on 8 vCPUs (AMD EPYC).", "r²SCAN+rVV10 points of a first look at a cluster (first steps chosen on PET-OMat-S v1.0.0, corrected to them), in the DFT code, 3 runs (113 to 114 atoms): 225 to 232 s each on 8 vCPUs (AMD EPYC).", "r²SCAN+rVV10 points that relax a cluster, in the DFT code, 9 runs (113 to 114 atoms): 202 to 430 s each on 8 vCPUs (AMD EPYC).", "r²SCAN+rVV10 points that relax a cluster (first steps chosen on PET-OMat-S v1.0.0, corrected to them), in the DFT code (114 atoms): 374 s on 8 vCPUs (AMD EPYC).", "r²SCAN+rVV10 points that relax a cluster (first steps chosen on PET-MAD-S v1.6.0, corrected to them), in the DFT code, 2 runs (114 atoms): 443 to 1,582 s each on 8 vCPUs (AMD EPYC).", "r²SCAN+rVV10 points that relax a cluster, with the search for lower states, in the DFT code, 5 runs (113 to 114 atoms): 511 to 1,351 s each on 16 vCPUs (AMD EPYC).", "r²SCAN+rVV10 points that relax a cluster, with the search for lower states (first steps chosen on PET-MAD-S v1.6.0, corrected to them), in the DFT code (114 atoms): 665 s on 16 vCPUs (AMD EPYC).", "PBEsol points that relax a cluster, with the search for lower states, in the DFT code, 3 runs (113 to 114 atoms): 234 to 371 s each on 16 vCPUs (AMD EPYC).", "rev-vdW-DF2 points that relax a cluster, with the search for lower states, in the DFT code, 3 runs (113 to 114 atoms): 270 to 624 s each on 16 vCPUs (AMD EPYC).", "HSE06+D3(BJ) single point of a cluster on its slab, with the search for lower states, in the DFT code, 3 runs (113 to 114 atoms): 132 to 143 s each on one H200.", "r²SCAN+rVV10 single points of a cluster lifted off its slab, with the search for lower states, in the DFT code, 2 runs (2 atoms): 161 to 267 s each on 8 vCPUs (AMD EPYC).", "r²SCAN+rVV10 relaxation of a clean slab (112 atoms): 195 s on 16 vCPUs (AMD EPYC).", "test of whether clusters break a slab's bonds, on the learned potential PET-MAD-S v1.6.0 (116 atoms): 405 s on 4 vCPUs (AMD EPYC).", "test of whether clusters break a slab's bonds, on the learned potential PET-OMat-S v1.0.0 (116 atoms): 358 s on 4 vCPUs (AMD EPYC).", "drawing of a cluster's random starts, 14 runs (113 to 118 atoms): 2 to 3 s each on 4 vCPUs (AMD EPYC).", "PBEsol relaxation of a clean slab, 2 runs (112 atoms): 44 to 84 s each on 16 vCPUs (AMD EPYC).", "rev-vdW-DF2 relaxation of a clean slab, 2 runs (112 atoms): 49 to 113 s each on 16 vCPUs (AMD EPYC).", "r²SCAN+rVV10 single point of a clean slab, with the search for lower states, in the DFT code (112 atoms): 94 s on 16 vCPUs (AMD EPYC).", "r²SCAN+rVV10 states of a free atom in the DFT code (1 atoms): 275 s on 8 vCPUs (AMD EPYC).", "r²SCAN+rVV10 relaxation of a bulk metal in the DFT code, 2 runs (1 to 2 atoms): 14 to 17 s each on 8 vCPUs (AMD EPYC).", "r²SCAN+rVV10 single point of a clean slab, for its band edges, in the DFT code (112 atoms): 8 s on one H200.", "PBEsol single point of a clean slab, with the search for lower states, in the DFT code (112 atoms): 57 s on 16 vCPUs (AMD EPYC).", "PBEsol states of a free atom in the DFT code (1 atoms): 52 s on 8 vCPUs (AMD EPYC).", "PBEsol relaxation of a bulk metal in the DFT code, 2 runs (1 to 2 atoms): 7 to 13 s each on 8 vCPUs (AMD EPYC).", "rev-vdW-DF2 single point of a clean slab, with the search for lower states, in the DFT code (112 atoms): 94 s on 16 vCPUs (AMD EPYC).", "rev-vdW-DF2 states of a free atom in the DFT code (1 atoms): 67 s on 8 vCPUs (AMD EPYC).", "rev-vdW-DF2 relaxation of a bulk metal in the DFT code, 2 runs (1 to 2 atoms): 10 to 15 s each on 8 vCPUs (AMD EPYC).", "HSE06+D3(BJ) single point of a clean slab, with the search for lower states, in the DFT code (112 atoms): 38 s on one H200.", "HSE06+D3(BJ) states of a free atom in the DFT code (1 atoms): 136 s on 8 vCPUs (AMD EPYC).", "HSE06+D3(BJ) single point of a clean slab, for its band edges, in the DFT code (112 atoms): 12 s on one H200."]}